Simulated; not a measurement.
{"series": "Ordered monolayers: R–SH → RS* + ½ H₂; bare Pd(111); 5.09 molecules per nm²", "what_changes": "the tail", "about": "These values are gathered from the members' own records, and the series may have further members that aren't given here. A pair of members is compared in the methods that have both. The methods disagree on it if two put it in opposite orders, each by more than any stated margin, and it's otherwise too close to tell if one is within that margin. Signs are counted likewise. A percentage is null where the mean size is within the margin. Agreement between methods doesn't show that they're right.", "quantities": [{"quantity": "the energy of the equation, per molecule, in eV", "methods_and_checks": ["Plane-wave PAW DFT in VASP 6.6.1, at 0 K with no vibrations. rev-vdW-DF2 relaxed the structures, and r²SCAN+rVV10, optB88-vdW and BEEF-vdW are single points on those. These calculations missed our marks against measured monolayers, as their changes of work function are off by 69 to 87%, mostly too negative, and their energies are unchecked. A second, harder search of 55 random layers found a packing over 0.1 eV lower for 3 of them, by up to 0.3 eV (16%). It moved their changes of work function, which depend strongly on the packing, by about 0.14 eV (12%) on average, and by up to 1.6 eV."], "members": [{"member": "R = butyl", "rev-vdW-DF2": -1.74, "r²SCAN+rVV10": -1.89, "optB88-vdW": -1.79, "BEEF-vdW": -1.14}, {"member": "R = phenyl", "rev-vdW-DF2": -1.63, "r²SCAN+rVV10": -1.88, "optB88-vdW": -1.64, "BEEF-vdW": -0.9}, {"member": "R = octyl", "rev-vdW-DF2": -2.03, "r²SCAN+rVV10": -2.18, "optB88-vdW": -2.22, "BEEF-vdW": -1.33}, {"member": "R = dodecyl", "rev-vdW-DF2": -2.34, "r²SCAN+rVV10": -2.48, "optB88-vdW": -2.66, "BEEF-vdW": -1.55}], "agreement": {"margin": 0.1, "all methods": {"on_each_member's_sign": {"agree": 4, "disagree": 0}, "on_each_pair's_order": {"agree": 5, "disagree": 0, "too_close_to_tell": 1}}, "r²SCAN+rVV10 against rev-vdW-DF2": {"on_each_member's_sign": {"agree": 4, "disagree": 0}, "on_each_pair's_order": {"agree": 5, "disagree": 0, "too_close_to_tell": 1}, "mean_difference": -0.173, "mean_absolute_difference_as_percent_of_the_mean_size": 8.9, "mean_absolute_difference_in_changes_between_members_as_percent_of_their_mean_size": 13.6}, "optB88-vdW against rev-vdW-DF2": {"on_each_member's_sign": {"agree": 4, "disagree": 0}, "on_each_pair's_order": {"agree": 6, "disagree": 0}, "mean_difference": -0.143, "mean_absolute_difference_as_percent_of_the_mean_size": 7.4, "mean_absolute_difference_in_changes_between_members_as_percent_of_their_mean_size": 44.2}, "BEEF-vdW against rev-vdW-DF2": {"on_each_member's_sign": {"agree": 4, "disagree": 0}, "on_each_pair's_order": {"agree": 6, "disagree": 0}, "mean_difference": 0.705, "mean_absolute_difference_as_percent_of_the_mean_size": 36.4, "mean_absolute_difference_in_changes_between_members_as_percent_of_their_mean_size": 24.8}}}, {"quantity": "the change of work function, in eV", "methods_and_checks": ["Plane-wave PAW DFT in VASP 6.6.1, at 0 K with no vibrations. rev-vdW-DF2 relaxed the structures, and r²SCAN+rVV10, optB88-vdW and BEEF-vdW are single points on those. These calculations missed our marks against measured monolayers, as their changes of work function are off by 69 to 87%, mostly too negative, and their energies are unchecked. A second, harder search of 55 random layers found a packing over 0.1 eV lower for 3 of them, by up to 0.3 eV (16%). It moved their changes of work function, which depend strongly on the packing, by about 0.14 eV (12%) on average, and by up to 1.6 eV."], "members": [{"member": "R = butyl", "rev-vdW-DF2": -1.77, "r²SCAN+rVV10": -1.67, "optB88-vdW": -1.73, "BEEF-vdW": -1.56}, {"member": "R = phenyl", "rev-vdW-DF2": -2.25, "r²SCAN+rVV10": -2.19, "optB88-vdW": -2.2, "BEEF-vdW": -2.02}, {"member": "R = octyl", "rev-vdW-DF2": -1.98, "r²SCAN+rVV10": -1.89, "optB88-vdW": -1.94, "BEEF-vdW": -1.78}, {"member": "R = dodecyl", "rev-vdW-DF2": -1.95, "r²SCAN+rVV10": -1.85, "optB88-vdW": -1.92, "BEEF-vdW": -1.75}], "agreement": {"margin": 0.3, "all methods": {"on_each_member's_sign": {"agree": 4, "disagree": 0}, "on_each_pair's_order": {"agree": 1, "disagree": 0, "too_close_to_tell": 5}}, "r²SCAN+rVV10 against rev-vdW-DF2": {"on_each_member's_sign": {"agree": 4, "disagree": 0}, "on_each_pair's_order": {"agree": 1, "disagree": 0, "too_close_to_tell": 5}, "mean_difference": 0.0875, "mean_absolute_difference_as_percent_of_the_mean_size": 4.4, "mean_absolute_difference_in_changes_between_members_as_percent_of_their_mean_size": null}, "optB88-vdW against rev-vdW-DF2": {"on_each_member's_sign": {"agree": 4, "disagree": 0}, "on_each_pair's_order": {"agree": 1, "disagree": 0, "too_close_to_tell": 5}, "mean_difference": 0.04, "mean_absolute_difference_as_percent_of_the_mean_size": 2.0, "mean_absolute_difference_in_changes_between_members_as_percent_of_their_mean_size": null}, "BEEF-vdW against rev-vdW-DF2": {"on_each_member's_sign": {"agree": 4, "disagree": 0}, "on_each_pair's_order": {"agree": 1, "disagree": 0, "too_close_to_tell": 5}, "mean_difference": 0.21, "mean_absolute_difference_as_percent_of_the_mean_size": 10.6, "mean_absolute_difference_in_changes_between_members_as_percent_of_their_mean_size": null}}}]}